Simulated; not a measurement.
{"formula": "Sc2PO", "space_group": "R-3m", "property": "Bader charges", "method": {"name": "r²SCAN, with Bader's analysis of the density", "program": "our DFT code", "known_error": "In our tests on over 100 crystals, our DFT code's and VASP's mean charges of an element differed by 0.01 e in the median, and by about 0.3 e at most, in perchlorates, where our DFT code's match a calculation with all the electrons."}, "notes": ["A Bader charge is not an oxidation state: in a salt it's usually smaller, and in an alloy it also counts how the atoms share the space.", "Our own script averages the atoms' charges, and gives any maximum of the density on a bond between two like atoms of a non-metal or metalloid to those atoms.", "Electrons between the atoms, as in an electride, count as an atom's unless the density has a maximum there."], "values": {"mean_charges_e": {"Sc": 1.68, "P": -1.81, "O": -1.54}, "mean_basin_volumes_Å3": {"Sc": 10.2, "P": 24.0, "O": 14.2}}, "structure": {"cell": {"a": 3.464, "c": 16.923}, "sites": [["Sc", "6c", 0, 0, 0.2406], ["P", "3a", 0, 0, 0], ["O", "3b", 0, 0, 0.5]], "relaxed_in": "r²SCAN", "starting_structure": "a guess, made by putting other elements into a known structure and scaling its cell"}, "ground_state": {"method": "r²SCAN", "program": "our DFT code", "energy_above_hull_meV_per_atom": 210, "magnetic_order": "none"}, "run_times": {"this_property": ["Our DFT code, r²SCAN single point with Bader charges (4 atoms, 4,000 k-points): 11 s on 4 vCPUs (AMD EPYC)."]}}